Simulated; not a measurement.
{"series": "On bare CoO(100), one Co atom takes 2 Cl and then one NH₃ after another", "what_changes": "their number", "about": "These values are gathered from the members' own records, and the series may have further members that aren't given here. A pair of members is compared in the methods that have both. The methods disagree on it if two put it in opposite orders, each by more than any stated margin, and it's otherwise too close to tell if one is within that margin. Signs are counted likewise. A percentage is null where the mean size is within the margin. Agreement between methods doesn't show that they're right.", "quantities": [{"quantity": "the energy to take up the last ligand, in eV", "methods_and_checks": ["A model of a step in thermal atomic layer etching. Materials and reagents are varied systematically, so this pair needn't be a known or workable etch. Each value is the energy of its equation's right side less the left, so a large positive one is a very unfavourable step. What isn't in square brackets is a gas. Each gas is the one written molecule, though some would condense or form dimers, as those of Al and Ga do strongly. Plane-wave PAW DFT, with no zero-point terms. Learned potentials proposed the structures, r²SCAN+rVV10 converged them, and any other method is a single point on those. RPBE has no dispersion term, so can put a state that dispersion binds, as it does a large adsorbed molecule, far too high. This sort of step hasn't been checked against measurements on surfaces. With two or more ligands on the atom, one search alone can miss a far lower form. "], "members": [{"member": "1", "note": "[Co with 2 Cl, 2 H] + NH₃ → [Co with 2 Cl and 1 NH₃, 2 H]. With 2 Cl and 1 NH₃, a form with a ligand on a neighbouring atom may lie lower. With 2 Cl and 1 NH₃, the Co atom has moved 2.3 Å from its site, and is already partly removed. HSE06-D3(BJ) and rev-vdW-DF2 are less sure here. Its own record lists a doubt.", "r²SCAN+rVV10": -0.86, "HSE06-D3(BJ)": -0.77, "rev-vdW-DF2": -0.74, "RPBE": -0.25}, {"member": "2", "note": "[Co with 2 Cl and 1 NH₃, 2 H] + NH₃ → [Co with 2 Cl and 2 NH₃, 2 H]. With 2 Cl and 1 NH₃, a form with a ligand on a neighbouring atom may lie lower. With 2 Cl and 1 NH₃, the Co atom has moved 2.3 Å from its site, and is already partly removed. With 2 Cl and 2 NH₃, a form with a ligand on a neighbouring atom may lie lower. With 2 Cl and 2 NH₃, the Co atom has moved 3.0 Å from its site, and is already partly removed. HSE06-D3(BJ) and rev-vdW-DF2 are less sure here. Its own record lists a doubt.", "r²SCAN+rVV10": -0.53, "HSE06-D3(BJ)": -0.4, "rev-vdW-DF2": -0.59, "RPBE": -0.1}], "agreement": {"margin": 0.03, "all methods but RPBE": {"on_each_member's_sign": {"agree": 2, "disagree": 0}, "on_each_pair's_order": {"agree": 1, "disagree": 0}}, "all methods": {"on_each_member's_sign": {"agree": 2, "disagree": 0}, "on_each_pair's_order": {"agree": 1, "disagree": 0}}, "HSE06-D3(BJ) against r²SCAN+rVV10": {"on_each_member's_sign": {"agree": 2, "disagree": 0}, "on_each_pair's_order": {"agree": 1, "disagree": 0}, "mean_difference": 0.11, "mean_absolute_difference_as_percent_of_the_mean_size": 15.8, "mean_absolute_difference_in_changes_between_members_as_percent_of_their_mean_size": 12.1}, "rev-vdW-DF2 against r²SCAN+rVV10": {"on_each_member's_sign": {"agree": 2, "disagree": 0}, "on_each_pair's_order": {"agree": 1, "disagree": 0}, "mean_difference": 0.03, "mean_absolute_difference_as_percent_of_the_mean_size": 12.9, "mean_absolute_difference_in_changes_between_members_as_percent_of_their_mean_size": 54.5}, "RPBE against r²SCAN+rVV10": {"on_each_member's_sign": {"agree": 2, "disagree": 0}, "on_each_pair's_order": {"agree": 1, "disagree": 0}, "mean_difference": 0.52, "mean_absolute_difference_as_percent_of_the_mean_size": 74.8, "mean_absolute_difference_in_changes_between_members_as_percent_of_their_mean_size": 54.5}}}, {"quantity": "the energy for the atom to leave with its ligands, in eV", "methods_and_checks": ["A model of a step in thermal atomic layer etching. Materials and reagents are varied systematically, so this pair needn't be a known or workable etch. Each value is the energy of its equation's right side less the left, so a large positive one is a very unfavourable step. What isn't in square brackets is a gas. Each gas is the one written molecule, though some would condense or form dimers, as those of Al and Ga do strongly. Plane-wave PAW DFT, with no zero-point terms. Learned potentials proposed the structures, r²SCAN+rVV10 converged them, and any other method is a single point on those. RPBE has no dispersion term, so can put a state that dispersion binds, as it does a large adsorbed molecule, far too high. This sort of step hasn't been checked against measurements on surfaces. With two or more ligands on the atom, one search alone can miss a far lower form. "], "members": [{"member": "1", "note": "[Co with 2 Cl and 1 NH₃, 2 H] → [vacancy, 2 H] + CoCl₂(NH₃). With 2 Cl and 1 NH₃, a form with a ligand on a neighbouring atom may lie lower. With 2 Cl and 1 NH₃, the Co atom has moved 2.3 Å from its site, and is already partly removed. HSE06-D3(BJ) and rev-vdW-DF2 are less sure here. Its own record lists a doubt.", "r²SCAN+rVV10": 2.96, "HSE06-D3(BJ)": 3.03, "rev-vdW-DF2": 2.49, "RPBE": 1.01}, {"member": "2", "note": "[Co with 2 Cl and 2 NH₃, 2 H] → [vacancy, 2 H] + CoCl₂(NH₃)₂. With 2 Cl and 2 NH₃, a form with a ligand on a neighbouring atom may lie lower. With 2 Cl and 2 NH₃, the Co atom has moved 3.0 Å from its site, and is already partly removed. In r²SCAN+rVV10 another spin of CoCl₂(NH₃)₂ lies within 0.3 eV, which the other methods didn't calculate and may prefer. HSE06-D3(BJ) and rev-vdW-DF2 are less sure here. Its own record lists a doubt.", "r²SCAN+rVV10": 2.38, "HSE06-D3(BJ)": 2.32, "rev-vdW-DF2": 2.17, "RPBE": 0.4}], "agreement": {"margin": 0.03, "all methods but RPBE": {"on_each_member's_sign": {"agree": 2, "disagree": 0}, "on_each_pair's_order": {"agree": 1, "disagree": 0}}, "all methods": {"on_each_member's_sign": {"agree": 2, "disagree": 0}, "on_each_pair's_order": {"agree": 1, "disagree": 0}}, "HSE06-D3(BJ) against r²SCAN+rVV10": {"on_each_member's_sign": {"agree": 2, "disagree": 0}, "on_each_pair's_order": {"agree": 1, "disagree": 0}, "mean_difference": 0.005, "mean_absolute_difference_as_percent_of_the_mean_size": 2.4, "mean_absolute_difference_in_changes_between_members_as_percent_of_their_mean_size": 22.4}, "rev-vdW-DF2 against r²SCAN+rVV10": {"on_each_member's_sign": {"agree": 2, "disagree": 0}, "on_each_pair's_order": {"agree": 1, "disagree": 0}, "mean_difference": -0.34, "mean_absolute_difference_as_percent_of_the_mean_size": 12.7, "mean_absolute_difference_in_changes_between_members_as_percent_of_their_mean_size": 44.8}, "RPBE against r²SCAN+rVV10": {"on_each_member's_sign": {"agree": 2, "disagree": 0}, "on_each_pair's_order": {"agree": 1, "disagree": 0}, "mean_difference": -1.96, "mean_absolute_difference_as_percent_of_the_mean_size": 73.6, "mean_absolute_difference_in_changes_between_members_as_percent_of_their_mean_size": 5.2}}}, {"quantity": "the energy of the whole removal from this site, in eV", "methods_and_checks": ["A model of a step in thermal atomic layer etching. Materials and reagents are varied systematically, so this pair needn't be a known or workable etch. Each value is the energy of its equation's right side less the left, so a large positive one is a very unfavourable step. What isn't in square brackets is a gas. Each gas is the one written molecule, though some would condense or form dimers, as those of Al and Ga do strongly. Plane-wave PAW DFT, with no zero-point terms. Learned potentials proposed the structures, r²SCAN+rVV10 converged them, and any other method is a single point on those. RPBE has no dispersion term, so can put a state that dispersion binds, as it does a large adsorbed molecule, far too high. This sort of step hasn't been checked against measurements on surfaces. With two or more ligands on the atom, one search alone can miss a far lower form. "], "members": [{"member": "1", "note": "[surface] + 2 HCl + NH₃ → [vacancy, 2 H] + CoCl₂(NH₃). HSE06-D3(BJ) and rev-vdW-DF2 are less sure here. Its own record lists a doubt.", "r²SCAN+rVV10": -1.14, "HSE06-D3(BJ)": -0.92, "rev-vdW-DF2": -1.68, "RPBE": -1.57}, {"member": "2", "note": "[surface] + 2 HCl + 2 NH₃ → [vacancy, 2 H] + CoCl₂(NH₃)₂. In r²SCAN+rVV10 another spin of CoCl₂(NH₃)₂ lies within 0.3 eV, which the other methods didn't calculate and may prefer. HSE06-D3(BJ) and rev-vdW-DF2 are less sure here. Its own record lists a doubt.", "r²SCAN+rVV10": -2.26, "HSE06-D3(BJ)": -2.03, "rev-vdW-DF2": -2.59, "RPBE": -2.28}], "agreement": {"margin": 0.03, "all methods but RPBE": {"on_each_member's_sign": {"agree": 2, "disagree": 0}, "on_each_pair's_order": {"agree": 1, "disagree": 0}}, "all methods": {"on_each_member's_sign": {"agree": 2, "disagree": 0}, "on_each_pair's_order": {"agree": 1, "disagree": 0}}, "HSE06-D3(BJ) against r²SCAN+rVV10": {"on_each_member's_sign": {"agree": 2, "disagree": 0}, "on_each_pair's_order": {"agree": 1, "disagree": 0}, "mean_difference": 0.225, "mean_absolute_difference_as_percent_of_the_mean_size": 13.2, "mean_absolute_difference_in_changes_between_members_as_percent_of_their_mean_size": 0.9}, "rev-vdW-DF2 against r²SCAN+rVV10": {"on_each_member's_sign": {"agree": 2, "disagree": 0}, "on_each_pair's_order": {"agree": 1, "disagree": 0}, "mean_difference": -0.435, "mean_absolute_difference_as_percent_of_the_mean_size": 25.6, "mean_absolute_difference_in_changes_between_members_as_percent_of_their_mean_size": 18.8}, "RPBE against r²SCAN+rVV10": {"on_each_member's_sign": {"agree": 2, "disagree": 0}, "on_each_pair's_order": {"agree": 1, "disagree": 0}, "mean_difference": -0.225, "mean_absolute_difference_as_percent_of_the_mean_size": 13.2, "mean_absolute_difference_in_changes_between_members_as_percent_of_their_mean_size": 36.6}}}, {"quantity": "the energy of the whole removal from the bulk crystal, in eV", "methods_and_checks": ["A model of a step in thermal atomic layer etching. Materials and reagents are varied systematically, so this pair needn't be a known or workable etch. Each value is the energy of its equation's right side less the left, so a large positive one is a very unfavourable step. What isn't in square brackets is a gas. Each gas is the one written molecule, though some would condense or form dimers, as those of Al and Ga do strongly. Plane-wave PAW DFT, with no zero-point terms. Learned potentials proposed the structures, r²SCAN+rVV10 converged them, and any other method is a single point on those. RPBE has no dispersion term, so can put a state that dispersion binds, as it does a large adsorbed molecule, far too high. This sort of step hasn't been checked against measurements on surfaces. With two or more ligands on the atom, one search alone can miss a far lower form. "], "members": [{"member": "1", "note": "[Co's share of the crystal] + 2 HCl + NH₃ → CoCl₂(NH₃) + H₂O. Its own record lists a doubt.", "r²SCAN+rVV10": -0.48, "HSE06-D3(BJ)": -0.63, "rev-vdW-DF2": -0.68, "RPBE": -1.38}, {"member": "2", "note": "[Co's share of the crystal] + 2 HCl + 2 NH₃ → CoCl₂(NH₃)₂ + H₂O. In r²SCAN+rVV10 another spin of CoCl₂(NH₃)₂ lies within 0.3 eV, which the other methods didn't calculate and may prefer. Its own record lists a doubt.", "r²SCAN+rVV10": -1.59, "HSE06-D3(BJ)": -1.73, "rev-vdW-DF2": -1.59, "RPBE": -2.09}], "agreement": {"margin": 0.03, "all methods but RPBE": {"on_each_member's_sign": {"agree": 2, "disagree": 0}, "on_each_pair's_order": {"agree": 1, "disagree": 0}}, "all methods": {"on_each_member's_sign": {"agree": 2, "disagree": 0}, "on_each_pair's_order": {"agree": 1, "disagree": 0}}, "HSE06-D3(BJ) against r²SCAN+rVV10": {"on_each_member's_sign": {"agree": 2, "disagree": 0}, "on_each_pair's_order": {"agree": 1, "disagree": 0}, "mean_difference": -0.145, "mean_absolute_difference_as_percent_of_the_mean_size": 14.0, "mean_absolute_difference_in_changes_between_members_as_percent_of_their_mean_size": 0.9}, "rev-vdW-DF2 against r²SCAN+rVV10": {"on_each_member's_sign": {"agree": 2, "disagree": 0}, "on_each_pair's_order": {"agree": 1, "disagree": 0}, "mean_difference": -0.1, "mean_absolute_difference_as_percent_of_the_mean_size": 9.7, "mean_absolute_difference_in_changes_between_members_as_percent_of_their_mean_size": 18.0}, "RPBE against r²SCAN+rVV10": {"on_each_member's_sign": {"agree": 2, "disagree": 0}, "on_each_pair's_order": {"agree": 1, "disagree": 0}, "mean_difference": -0.7, "mean_absolute_difference_as_percent_of_the_mean_size": 67.6, "mean_absolute_difference_in_changes_between_members_as_percent_of_their_mean_size": 36.0}}}]}